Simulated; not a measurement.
{"formula": "Ca2Pd6P", "space_group": "R-3m", "property": "plasma frequency and Fermi velocity", "method": {"name": "r²SCAN", "program": "The DFT code and BoltzTraP2 26.3.1", "known_error": "In our tests on 28 metals, its plasma frequencies missed the measured ones by 13% in the median and were mostly too high, most of all in the magnets Fe and FeSn, at 1.7 and 2.6 times the measured."}, "notes": ["BoltzTraP2 interpolated the bands from 366 irreducible k-points. The sums over the Fermi surface are at 300 K, without spin–orbit coupling. The plasma frequency is Drude's, unscreened. All electrons are taken to have one mean free path λ, which isn't calculated. Correlations that make electrons heavier are left out."], "values": {"plasma_frequency_eV": 3.45, "rms_fermi_velocity_1e5_m_per_s": 5.45, "resistivity_times_mean_free_path_1e-16_ohm_m2": 23.9, "lowest_plasma_frequency_eV": 3.44, "highest_plasma_frequency_eV": 3.45, "resistivity_times_mean_free_path_along_best_axis_1e-16_ohm_m2": 23.7, "resistivity_times_mean_free_path_along_worst_axis_1e-16_ohm_m2": 24.0}, "structure": {"cell": {"a": 5.856, "c": 15.741}, "sites": [["Ca", "6c", 0, 0, 0.2605], ["Pd", "18h", 0.161, 0.839, 0.5717], ["P", "3a", 0, 0, 0]], "relaxed_in": "r²SCAN", "starting_structure": "a guess, made by putting other elements into another crystal's structure, and relaxing or resizing it with learned potentials"}, "ground_state": {"method": "r²SCAN", "program": "dft", "energy_above_hull_meV_per_atom": 0, "magnetic_order": "none"}, "notes_on_the_results": {"notes": ["The plasma frequency is 3.45 eV in the ab plane and 3.44 along c, with a root mean square of 3.45. On their own k-mesh, these sums have 0.27 states per eV and atom at the Fermi level.", "The resistivity times λ is 24.0 × 10⁻¹⁶ Ω m² in the ab plane and 23.7 along c, with a harmonic mean of 23.9."]}, "run_times": {"this_property": ["r²SCAN single point with band energies (9 atoms, 7×7×7 k-mesh, bands at 55 k-points): 17 s on 4 vCPUs (AMD EPYC).", "r²SCAN single point with band energies, 4 runs (9 atoms, 7×7×7 k-mesh): from 10 s (bands at 146 k-points) to 17 s (bands at 320 k-points) on 16 vCPUs (AMD EPYC), summing to 53 s.", "BoltzTraP2, band interpolation and Boltzmann transport, 3 runs (9 atoms, 3 bands): from 3 s (55 irreducible k-points) to 5 s (146 irreducible k-points) on 4 vCPUs (AMD EPYC), summing to 12 s.", "Together these used 16 vCPU-minutes."]}}